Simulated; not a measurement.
{"formula": "Fr2LiMnH6", "space_group": "P-3m1", "property": "magnetic ground state among collinear orders", "method": {"name": "r²SCAN", "program": "dft", "known_error": "On insulators without a U in our tests, it told rightly whether a magnet has a net moment or is an antiferromagnet in 124 of 135, missed measured ordered moments by 0.4 μB on average, and gave an order to 9 of 22 that really have none."}, "notes": ["The moments are spins alone, and a site's is that within a sphere whose radius is about 0.4 of its atom's shortest bond.", "The values with spin–orbit coupling rest on a further run, with no atom moved and the spins started along c. All the others leave it out.", "Nearly all the compounds of Fr from which the hull is built are copies of like elements' compounds, so a missing competing phase is likelier than usual."], "caution": "Some of these results are doubtful; see the notes after them.", "values": {"magnetic_order": "antiferromagnetic", "kind_of_order_is_decided_in_this_method": false, "net_moment_μB_per_formula_unit": 0.0, "site_moments_μB": {"Mn": [1.59, -1.59]}, "with_spin_orbit": {"sizes_of_spin_moments_μB": {"Mn": 1.59}}, "without_it_on_the_same_k_points": {"sizes_of_spin_moments_μB": {"Mn": 1.59}}, "list_of_orders": [{"order": "the ground state's order (spins opposed in none of the Mn–Mn pairs at 4.93 Å and 2/3 at 6.34 Å)", "energy_meV_per_magnetic_atom": -0.4}, {"order": "spins opposed in half of the Mn–Mn pairs at 4.93 Å and 2/3 at 6.34 Å", "energy_meV_per_magnetic_atom": -0.2}, {"order": "spins opposed in none of the Mn–Mn pairs at 4.93 Å and 1/3 at 6.34 Å", "energy_meV_per_magnetic_atom": -0.2}, {"order": "spins opposed in all of the Mn–Mn pairs at 4.93 Å and 2/3 at 6.34 Å", "energy_meV_per_magnetic_atom": 0.0}, {"order": "parallel spins", "energy_meV_per_magnetic_atom": 0}]}, "structure": {"cell": {"a": 6.339, "c": 4.928}, "sites": [["Fr", "2d", "1/3", "2/3", 0.2356], ["Li", "1a", 0, 0, 0], ["Mn", "1b", 0, 0, 0.5], ["H", "6i", 0.1223, 0.8777, 0.7019]], "relaxed_in": "r²SCAN", "starting_structure": "a guess, made by putting other elements into another crystal's structure, with its cell estimated from like compounds, by learned potentials and a fit to DFT's volumes"}, "ground_state": {"method": "r²SCAN", "program": "dft", "energy_above_hull_meV_per_atom": 0}, "notes_on_the_results": {"notes": ["By their coarse meshes of k-points, the list's energies can be several meV off.", "The lowest orders that were compared lie within 1 meV per magnetic atom of each other, so in this method the crystal would order only below about 10 K, if at all, unless other pairs of spins couple more strongly.", "The magnetic order is undecided, since the lowest states are too close to rank with confidence. One of them has a net moment of 2.0 μB per formula unit, and the values are for another. Spins are parallel out to 4.93 Å, and opposed in 2/3 of the Mn–Mn pairs at 6.34 Å and in 2/3 at 8.03 Å. The spins form alternating (100) layers, 5.5 Å apart.", "This is the lowest state found from seven collinear starts. The list's distances and energies, per Mn, are from rougher runs with fewer k-points, on the structure relaxed from parallel spins. With the full k-points, and relaxed only where that promised a gain, this state lies 0.4 meV per Mn below parallel spins. Relaxing this order promised next to no gain, so its structure is the one to which the parallel start relaxed. The gap depends on the order: in r²SCAN and on the same k-points, another state, with a net moment of 2.0 μB per formula unit, has a gap that is 0.06 eV narrower. In the rougher runs, an opposed order at 0.0 meV per Mn has a gap in r²SCAN that is 0.16 eV wider than parallel spins'. The list leaves out further states, from +428 up.", "By our own fit to the orders' energies, the couplings compete. So a non-collinear order, which this search leaves out, is likely to be lower.", "Without a U, the gap in r²SCAN of a compound with moments on an open d shell can be several times too narrow."]}}